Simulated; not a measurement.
{"series": "The cleavage of fcc Cu, with W on Cu sites, 1 in 4 cells", "what_changes": "the plane", "about": "These values are gathered from the members' own records, and the series may have further members that aren't given here. A pair of members is compared in the methods that have both. The methods disagree on it if two put it in opposite orders, each by more than any stated margin, and it's otherwise too close to tell if one is within that margin. Signs are counted likewise. A percentage is null where the mean size is within the margin. Agreement between methods doesn't show that they're right.", "quantities": [{"quantity": "the change in the relaxed work of separation, in eV for each guest", "methods_and_checks": ["The work of separation is the energy to part the crystal at a cut, per unit area, and so is the sum of the two new faces' energies. The rigid one moves the two sides apart with no atom relaxed, and the traction is its slope with the opening. The relaxed work's change for each guest is the guest's energy on the new face less that in the crystal, which is the segregation energy in Rice and Wang's theory of embrittlement. A negative one weakens the crystal. The number of guests is fixed, as in a fast fracture, and every cell is neutral. r²SCAN relaxed a member in VASP 6.6.1 (a patched build), and any other functional is a single point on its structures, strained to its own lattice but for HSE06 and r²SCAN+rVV10. On the cases calculated so far, the main method missed its check against published measurements, most of them taken from abstracts or at second hand: against solutes' measured enthalpies of segregation to elements' surfaces, the sign was right in 63 of 69. The size was off by 85% (0.33 eV) at the median of 30, and typically 1.7 times the measured one, and the order was right in 87% of the pairs whose measurements differ by over 30%."], "members": [{"member": "(1 1 1)", "note": "From either of two starts, a single point for PBEsol's value kept under half the moments of the state that it repeats, so it may be another magnetic state's.", "r2SCAN": 0.34, "PBEsol": 0.42, "RPBE": 0.53, "r2SCAN+rVV10": 0.36}, {"member": "(1 0 0)", "note": "From either of two starts, a single point for PBEsol's value kept under half the moments of the state that it repeats, so it may be another magnetic state's.", "r2SCAN": 0.86, "PBEsol": 0.89, "RPBE": 1.05, "r2SCAN+rVV10": 0.86}], "agreement": {"margin": 0.03, "all methods": {"on_each_member's_sign": {"agree": 2, "disagree": 0}, "on_each_pair's_order": {"agree": 1, "disagree": 0}}, "PBEsol against r2SCAN": {"on_each_member's_sign": {"agree": 2, "disagree": 0}, "on_each_pair's_order": {"agree": 1, "disagree": 0}, "mean_difference": 0.055, "mean_absolute_difference_as_percent_of_the_mean_size": 9.2, "mean_absolute_difference_in_changes_between_members_as_percent_of_their_mean_size": 9.6}, "RPBE against r2SCAN": {"on_each_member's_sign": {"agree": 2, "disagree": 0}, "on_each_pair's_order": {"agree": 1, "disagree": 0}, "mean_difference": 0.19, "mean_absolute_difference_as_percent_of_the_mean_size": 31.7, "mean_absolute_difference_in_changes_between_members_as_percent_of_their_mean_size": 0.0}, "r2SCAN+rVV10 against r2SCAN": {"on_each_member's_sign": {"agree": 2, "disagree": 0}, "on_each_pair's_order": {"agree": 1, "disagree": 0}, "mean_difference": 0.01, "mean_absolute_difference_as_percent_of_the_mean_size": 1.7, "mean_absolute_difference_in_changes_between_members_as_percent_of_their_mean_size": 3.8}}}, {"quantity": "the change in the peak of the rigid traction, in per cent", "methods_and_checks": ["The work of separation is the energy to part the crystal at a cut, per unit area, and so is the sum of the two new faces' energies. The rigid one moves the two sides apart with no atom relaxed, and the traction is its slope with the opening. The relaxed work's change for each guest is the guest's energy on the new face less that in the crystal, which is the segregation energy in Rice and Wang's theory of embrittlement. A negative one weakens the crystal. The number of guests is fixed, as in a fast fracture, and every cell is neutral. r²SCAN relaxed a member in VASP 6.6.1 (a patched build), and any other functional is a single point on its structures, strained to its own lattice but for HSE06 and r²SCAN+rVV10. On the cases calculated so far, the main method missed its check against published measurements, most of them taken from abstracts or at second hand: against solutes' measured enthalpies of segregation to elements' surfaces, the sign was right in 63 of 69. The size was off by 85% (0.33 eV) at the median of 30, and typically 1.7 times the measured one, and the order was right in 87% of the pairs whose measurements differ by over 30%."], "members": [{"member": "(1 1 1)", "note": "From either of two starts, a single point for PBEsol's value kept under half the moments of the state that it repeats, so it may be another magnetic state's.", "r2SCAN": 10.3, "PBEsol": 10.4, "RPBE": 17.1, "r2SCAN+rVV10": 9.7}, {"member": "(1 0 0)", "note": "From either of two starts, a single point for PBEsol's value kept under half the moments of the state that it repeats, so it may be another magnetic state's.", "r2SCAN": 14.4, "PBEsol": 13.9, "RPBE": 18.9, "r2SCAN+rVV10": 13.8}], "agreement": {"margin": 1.0, "all methods": {"on_each_member's_sign": {"agree": 2, "disagree": 0}, "on_each_pair's_order": {"agree": 1, "disagree": 0}}, "PBEsol against r2SCAN": {"on_each_member's_sign": {"agree": 2, "disagree": 0}, "on_each_pair's_order": {"agree": 1, "disagree": 0}, "mean_difference": -0.2, "mean_absolute_difference_as_percent_of_the_mean_size": 2.4, "mean_absolute_difference_in_changes_between_members_as_percent_of_their_mean_size": 14.6}, "RPBE against r2SCAN": {"on_each_member's_sign": {"agree": 2, "disagree": 0}, "on_each_pair's_order": {"agree": 1, "disagree": 0}, "mean_difference": 5.65, "mean_absolute_difference_as_percent_of_the_mean_size": 45.7, "mean_absolute_difference_in_changes_between_members_as_percent_of_their_mean_size": 56.1}, "r2SCAN+rVV10 against r2SCAN": {"on_each_member's_sign": {"agree": 2, "disagree": 0}, "on_each_pair's_order": {"agree": 1, "disagree": 0}, "mean_difference": -0.6, "mean_absolute_difference_as_percent_of_the_mean_size": 4.9, "mean_absolute_difference_in_changes_between_members_as_percent_of_their_mean_size": 0.0}}}]}